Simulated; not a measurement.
{"series": "Reactions with HCl in the gas: oxidative addition, by its Cl–H", "what_changes": "the precursor, which may be a fragment of one or the product of its earlier exchanges, and may never have been made", "about": "These values are gathered from the members' own records, and the series may have further members that aren't given here. A pair of members is compared in the methods that have both. The methods disagree on it if two put it in opposite orders, each by more than any stated margin, and it's otherwise too close to tell if one is within that margin. Signs are counted likewise. A percentage is null where the mean size is within the margin. Agreement between methods doesn't show that they're right.", "quantities": [{"quantity": "the reaction's enthalpy at 298 K, in kJ/mol", "methods_and_checks": ["Single points in def2-TZVPD in PySCF, on ωB97X-D3(BJ) structures (or in a few cases ωB97X-V's) that the learned potential OrbMol-v2 proposed, with harmonic thermal terms. Each is one reaction of free molecules in the gas, which was listed by rule, and the pair may react faster in another way. Against measurements on small molecules, ωB97M-V missed three of our five marks. Its reaction enthalpies are off by 7 kJ/mol on average (8%) in 27 cases with no transition metal, which passed, and by 20 (24%) in 14 with one, which missed. Its 16 rates of abstraction are off threefold on average, which passed. Its 12 other rates are off twentyfold, and their changes between like cases by 106%, which missed. The worst are its only two of transition metals: Ti(NMe2)4 with NH3 is ten million times too slow, for no known reason, and Fe(CO)4 with H2, which changes spin, 20,000 times too fast. Its 20 activation energies are off by 7 kJ/mol (42%), which missed. In that order CCSD(T), which lacks that Ti case, is off by 6%, 16%, elevenfold, eightfold and 21%. Four more cases have no calculated rate. Nearly all the rates are of silanes and germanes, and none is of Mo, W, Ru, Rh or Ir, nor of an exchange between centres, a silylation, an addition to an oxo or a transfer of O."], "members": [{"member": "Co(CH2CHCH2)(CO)2 + HCl → CoH(CH2CHCH2)Cl(CO)2", "note": "Its own record has doubts.", "ωB97M-V": -45.9, "PW6B95-D3(BJ)": -30.2, "PBE0-D3(BJ)": -30.2, "r²SCAN-D4": -42.0}, {"member": "Co(CO)2(NO) + HCl → CoHCl(CO)2(NO)", "note": "Its own record has doubts.", "ωB97M-V": -22.0, "PW6B95-D3(BJ)": -11.4, "PBE0-D3(BJ)": -11.1, "r²SCAN-D4": -38.5}, {"member": "Co(CO)3 + HCl → CoHCl(CO)3", "note": "Its own record has doubts.", "ωB97M-V": -70.7, "PW6B95-D3(BJ)": -56.4, "PBE0-D3(BJ)": -53.2, "r²SCAN-D4": -61.3}, {"member": "CoCl2 + HCl → CoHCl3 (CoCl2 as a quartet)", "note": "Its own record has doubts.", "ωB97M-V": 233.2, "PW6B95-D3(BJ)": 203.9, "PBE0-D3(BJ)": 197.5, "r²SCAN-D4": 95.7}, {"member": "CoCp(CO) + HCl → CoHCpCl(CO) (Cp is cyclopentadienyl, C5H5) (CoCp(CO) as a triplet)", "note": "Its own record has doubts.", "ωB97M-V": -49.0, "PW6B95-D3(BJ)": -40.8, "PBE0-D3(BJ)": -41.8, "r²SCAN-D4": -95.0}, {"member": "Ir(C2H4)(acac) + HCl → IrH(C2H4)(acac)Cl (acac is acetylacetonate, C5H7O2)", "note": "Its own record has doubts.", "ωB97M-V": -196.3, "PW6B95-D3(BJ)": -190.8, "PBE0-D3(BJ)": -199.2, "r²SCAN-D4": -211.4}, {"member": "Ir(C2H4)Cp + HCl → IrH(C2H4)CpCl (Cp is cyclopentadienyl, C5H5)", "note": "Its own record has doubts.", "ωB97M-V": -189.1, "PW6B95-D3(BJ)": -179.8, "PBE0-D3(BJ)": -187.5, "r²SCAN-D4": -196.0}, {"member": "Ir(CH2CHCH2)(CO)2 + HCl → IrH(CH2CHCH2)Cl(CO)2", "note": "Its own record has doubts.", "ωB97M-V": -84.7, "PW6B95-D3(BJ)": -67.2, "PBE0-D3(BJ)": -73.9, "r²SCAN-D4": -76.2}, {"member": "Ir(CH2CHCH2)(CO)3 + HCl → IrH(CH2CHCH2)Cl(CO)3", "note": "Its own record has doubts.", "ωB97M-V": -30.4, "PW6B95-D3(BJ)": -16.6, "PBE0-D3(BJ)": -16.0, "r²SCAN-D4": -18.2}, {"member": "Ir(EtCp) + HCl → IrH(EtCp)Cl (EtCp is ethylcyclopentadienyl, C7H9) (Ir(EtCp) as a triplet)", "note": "Its own record has doubts.", "ωB97M-V": -344.0, "PW6B95-D3(BJ)": -347.5, "PBE0-D3(BJ)": -349.4, "r²SCAN-D4": -355.8}, {"member": "Ir(EtCp)(CO) + HCl → IrH(EtCp)Cl(CO) (EtCp is ethylcyclopentadienyl, C7H9) (Ir(EtCp)(CO) as a triplet)", "note": "Its own record has doubts.", "ωB97M-V": -247.5, "PW6B95-D3(BJ)": -240.6, "PBE0-D3(BJ)": -242.9, "r²SCAN-D4": -240.2}, {"member": "Ir(Me-amd)(CO) + HCl → IrH(Me-amd)Cl(CO) (Me-amd is N,N'-dimethylacetamidinate, C4H9N2)", "note": "Its own record has doubts.", "ωB97M-V": -212.2, "PW6B95-D3(BJ)": -204.6, "PBE0-D3(BJ)": -214.9, "r²SCAN-D4": -222.4}, {"member": "Ir(Me-amd)(CO)2 + HCl → IrH(Me-amd)Cl(CO)2 (Me-amd is N,N'-dimethylacetamidinate, C4H9N2)", "note": "Its own record has doubts.", "ωB97M-V": -80.1, "PW6B95-D3(BJ)": -64.5, "PBE0-D3(BJ)": -72.2, "r²SCAN-D4": -79.8}, {"member": "Ir(MeCp) + HCl → IrH(MeCp)Cl (MeCp is methylcyclopentadienyl, C6H7) (Ir(MeCp) as a triplet)", "note": "Its own record has doubts.", "ωB97M-V": -342.8, "PW6B95-D3(BJ)": -346.7, "PBE0-D3(BJ)": -348.5, "r²SCAN-D4": -355.0}, {"member": "Ir(acac) + HCl → IrH(acac)Cl (acac is acetylacetonate, C5H7O2)", "note": "Its own record has doubts.", "ωB97M-V": -250.1, "PW6B95-D3(BJ)": -243.7, "PBE0-D3(BJ)": -251.2, "r²SCAN-D4": -259.6}, {"member": "Ir(acac)(CO) + HCl → IrH(acac)Cl(CO) (acac is acetylacetonate, C5H7O2)", "note": "Its own record has doubts.", "ωB97M-V": -202.8, "PW6B95-D3(BJ)": -194.4, "PBE0-D3(BJ)": -203.4, "r²SCAN-D4": -210.2}, {"member": "Ir(acac)(CO)2 + HCl → IrH(acac)Cl(CO)2 (acac is acetylacetonate, C5H7O2)", "note": "Its own record has doubts.", "ωB97M-V": -44.0, "PW6B95-D3(BJ)": -30.5, "PBE0-D3(BJ)": -38.5, "r²SCAN-D4": -49.1}, {"member": "Ir(acac)(cod) + HCl → IrH(acac)(cod)Cl (acac is acetylacetonate, C5H7O2) (cod is 1,5-cyclooctadiene, C8H12)", "note": "Its own record has doubts.", "ωB97M-V": -61.0, "PW6B95-D3(BJ)": -50.3, "PBE0-D3(BJ)": -55.9, "r²SCAN-D4": -69.5}, {"member": "Ir(hfac)(CO) + HCl → IrH(hfac)Cl(CO) (hfac is hexafluoroacetylacetonate, C5HO2F6)", "note": "Its own record has doubts.", "ωB97M-V": -197.6, "PBE0-D3(BJ)": -198.2, "r²SCAN-D4": -205.4}, {"member": "Ir(hfac)(CO)2 + HCl → IrH(hfac)Cl(CO)2 (hfac is hexafluoroacetylacetonate, C5HO2F6)", "note": "Its own record has doubts.", "ωB97M-V": -45.7, "PW6B95-D3(BJ)": -31.6, "PBE0-D3(BJ)": -39.5, "r²SCAN-D4": -50.2}, {"member": "IrCl(CO)2 + HCl → IrHCl2(CO)2", "note": "Its own record has doubts.", "ωB97M-V": -99.3, "PW6B95-D3(BJ)": -87.6, "PBE0-D3(BJ)": -93.5, "r²SCAN-D4": -99.9}, {"member": "IrCl(CO)3 + HCl → IrHCl2(CO)3", "note": "Its own record has doubts.", "ωB97M-V": -28.0, "PW6B95-D3(BJ)": -11.3, "PBE0-D3(BJ)": -20.0, "r²SCAN-D4": -24.4}, {"member": "IrCl3 + HCl → IrHCl4 (IrCl3 as a triplet) (IrHCl4 as a triplet)", "note": "Its own record has doubts.", "ωB97M-V": -8.3, "PW6B95-D3(BJ)": -29.6, "PBE0-D3(BJ)": -40.4, "r²SCAN-D4": -70.0}, {"member": "IrCp + HCl → IrHCpCl (Cp is cyclopentadienyl, C5H5) (IrCp as a triplet)", "note": "Its own record has doubts.", "ωB97M-V": -335.3, "PW6B95-D3(BJ)": -340.8, "PBE0-D3(BJ)": -343.0, "r²SCAN-D4": -351.5}, {"member": "IrCp(CO) + HCl → IrHCpCl(CO) (Cp is cyclopentadienyl, C5H5) (IrCp(CO) as a triplet)", "note": "Its own record has doubts.", "ωB97M-V": -234.9, "PW6B95-D3(BJ)": -228.5, "PBE0-D3(BJ)": -232.3, "r²SCAN-D4": -230.3}, {"member": "IrH(CO)3 + HCl → IrH2Cl(CO)3", "note": "Its own record has doubts.", "ωB97M-V": -93.2, "PW6B95-D3(BJ)": -72.9, "PBE0-D3(BJ)": -81.2, "r²SCAN-D4": -83.7}, {"member": "IrH(PF3)3 + HCl → IrH2Cl(PF3)3", "note": "Its own record has doubts.", "ωB97M-V": -120.3, "PW6B95-D3(BJ)": -101.9, "PBE0-D3(BJ)": -114.8, "r²SCAN-D4": -119.9}, {"member": "Mo(C6H6)(CO)2 + HCl → MoH(C6H6)Cl(CO)2 (C6H6 is benzene, C6H6)", "note": "Its own record has doubts.", "ωB97M-V": -161.7, "PW6B95-D3(BJ)": -146.6, "PBE0-D3(BJ)": -147.5, "r²SCAN-D4": -153.3}, {"member": "Mo(CH2CHCH2)Cp(CO) + HCl → MoH(CH2CHCH2)CpCl(CO) (Cp is cyclopentadienyl, C5H5)", "note": "Its own record has doubts.", "ωB97M-V": -132.0, "PW6B95-D3(BJ)": -130.8, "PBE0-D3(BJ)": -129.1, "r²SCAN-D4": -134.0}, {"member": "Mo(CH2CHCHCH2)2 + HCl → MoH(CH2CHCHCH2)2Cl (Mo(CH2CHCHCH2)2 as a triplet)", "note": "Its own record has doubts.", "ωB97M-V": -164.3, "PW6B95-D3(BJ)": -171.4, "PBE0-D3(BJ)": -162.0, "r²SCAN-D4": -174.6}, {"member": "Mo(CO)5 + HCl → MoHCl(CO)5", "note": "Its own record has doubts.", "ωB97M-V": -84.9, "PW6B95-D3(BJ)": -60.5, "PBE0-D3(BJ)": -61.2, "r²SCAN-D4": -60.6}, {"member": "Mo(EtCp)2 + HCl → MoH(EtCp)2Cl (EtCp is ethylcyclopentadienyl, C7H9) (Mo(EtCp)2 as a triplet)", "note": "Its own record has doubts.", "ωB97M-V": -160.3, "PW6B95-D3(BJ)": -173.0, "PBE0-D3(BJ)": -164.5, "r²SCAN-D4": -177.4}, {"member": "MoCp(CO)(NO) + HCl → MoHCpCl(CO)(NO) (Cp is cyclopentadienyl, C5H5)", "note": "Its own record has doubts.", "ωB97M-V": -162.6, "PW6B95-D3(BJ)": -157.7, "PBE0-D3(BJ)": -161.7, "r²SCAN-D4": -170.5}, {"member": "MoHCp(CO)2 + HCl → MoH2CpCl(CO)2 (Cp is cyclopentadienyl, C5H5)", "note": "Its own record has doubts.", "ωB97M-V": -128.8, "PW6B95-D3(BJ)": -120.0, "PBE0-D3(BJ)": -123.8, "r²SCAN-D4": -128.5}, {"member": "MoI4 + HCl → MoHClI4 (MoI4 as a triplet)", "note": "Its own record has doubts.", "ωB97M-V": 123.5, "PW6B95-D3(BJ)": 90.9, "PBE0-D3(BJ)": 92.3, "r²SCAN-D4": 79.3}, {"member": "NbCp(CO)3 + HCl → NbHCpCl(CO)3 (Cp is cyclopentadienyl, C5H5)", "note": "Its own record has doubts.", "ωB97M-V": -177.7, "PW6B95-D3(BJ)": -160.5, "PBE0-D3(BJ)": -156.2, "r²SCAN-D4": -153.1}, {"member": "NbHCp2 + HCl → NbH2Cp2Cl (Cp is cyclopentadienyl, C5H5) (NbHCp2 as a triplet)", "note": "Its own record has doubts.", "ωB97M-V": -148.8, "PW6B95-D3(BJ)": -161.5, "PBE0-D3(BJ)": -154.7, "r²SCAN-D4": -162.4}, {"member": "Ni(CO)3 + HCl → NiHCl(CO)3", "note": "Its own record has doubts.", "ωB97M-V": 14.6, "PW6B95-D3(BJ)": 26.9, "PBE0-D3(BJ)": 26.7, "r²SCAN-D4": 19.7}, {"member": "Ni(PF3)3 + HCl → NiHCl(PF3)3", "note": "Its own record has doubts.", "ωB97M-V": -34.3, "PW6B95-D3(BJ)": -25.6, "PBE0-D3(BJ)": -34.0, "r²SCAN-D4": -53.7}, {"member": "NiCl2 + HCl → NiHCl3 (NiCl2 as a triplet) (NiHCl3 as a triplet)", "note": "Its own record has doubts.", "ωB97M-V": 228.2, "PW6B95-D3(BJ)": 209.3, "PBE0-D3(BJ)": 206.7, "r²SCAN-D4": 167.2}, {"member": "Pt(CH2CHCH2)2 + HCl → PtH(CH2CHCH2)2Cl", "note": "Its own record has doubts.", "ωB97M-V": 13.3, "PW6B95-D3(BJ)": 13.7, "PBE0-D3(BJ)": 6.6, "r²SCAN-D4": -6.5}, {"member": "Pt(CH3)2 + HCl → PtH(CH3)2Cl", "note": "Its own record has doubts.", "ωB97M-V": -93.9, "PBE0-D3(BJ)": -96.8, "r²SCAN-D4": -110.2}, {"member": "Pt(CH3)2(CO) + HCl → PtH(CH3)2Cl(CO)", "note": "Its own record has doubts.", "ωB97M-V": -45.5, "PW6B95-D3(BJ)": -34.5, "PBE0-D3(BJ)": -42.3, "r²SCAN-D4": -51.8}, {"member": "Pt(CH3)2(CO)2 + HCl → PtH(CH3)2Cl(CO)2", "note": "Its own record has doubts.", "ωB97M-V": 18.5, "PW6B95-D3(BJ)": 28.9, "PBE0-D3(BJ)": 24.1, "r²SCAN-D4": 15.8}, {"member": "Pt(CH3)2(cod) + HCl → PtH(CH3)2(cod)Cl (cod is 1,5-cyclooctadiene, C8H12)", "note": "Its own record has doubts.", "ωB97M-V": -14.1, "PW6B95-D3(BJ)": -7.4, "PBE0-D3(BJ)": -7.7, "r²SCAN-D4": -17.6}, {"member": "Pt(PF3)3 + HCl → PtHCl(PF3)3", "note": "Its own record has doubts.", "ωB97M-V": -22.3, "PW6B95-D3(BJ)": -9.7, "PBE0-D3(BJ)": -22.8, "r²SCAN-D4": -33.0}, {"member": "Pt(acac)2 + HCl → PtH(acac)2Cl (acac is acetylacetonate, C5H7O2)", "note": "Its own record has doubts.", "ωB97M-V": 23.2, "PW6B95-D3(BJ)": 26.5, "PBE0-D3(BJ)": 13.7, "r²SCAN-D4": -10.2}, {"member": "PtCl2(CO) + HCl → PtHCl3(CO)", "note": "Its own record has doubts.", "ωB97M-V": 5.0, "PW6B95-D3(BJ)": 7.4, "PBE0-D3(BJ)": 0.2, "r²SCAN-D4": -13.6}, {"member": "PtCl2(CO)2 + HCl → PtHCl3(CO)2", "note": "Its own record has doubts.", "ωB97M-V": 113.0, "PW6B95-D3(BJ)": 123.5, "PBE0-D3(BJ)": 120.9, "r²SCAN-D4": 115.2}, {"member": "Rh(C2H4)(acac) + HCl → RhH(C2H4)(acac)Cl (acac is acetylacetonate, C5H7O2)", "note": "Its own record has doubts.", "ωB97M-V": -114.5, "PW6B95-D3(BJ)": -111.9, "PBE0-D3(BJ)": -119.6, "r²SCAN-D4": -146.2}, {"member": "Rh(C2H4)2(acac) + HCl → RhH(C2H4)2(acac)Cl (acac is acetylacetonate, C5H7O2)", "note": "Its own record has doubts.", "ωB97M-V": -10.6, "PW6B95-D3(BJ)": 1.1, "PBE0-D3(BJ)": -1.2, "r²SCAN-D4": -13.9}, {"member": "Rh(C2H4)Cp + HCl → RhH(C2H4)CpCl (Cp is cyclopentadienyl, C5H5)", "note": "Its own record has doubts.", "ωB97M-V": -128.8, "PW6B95-D3(BJ)": -124.7, "PBE0-D3(BJ)": -132.0, "r²SCAN-D4": -151.8}, {"member": "Rh(CH2CHCH2)(CO) + HCl → RhH(CH2CHCH2)Cl(CO)", "note": "Its own record has doubts.", "ωB97M-V": -102.0, "PW6B95-D3(BJ)": -91.4, "PBE0-D3(BJ)": -100.0, "r²SCAN-D4": -119.9}, {"member": "Rh(CH2CHCH2)(CO)2 + HCl → RhH(CH2CHCH2)Cl(CO)2", "note": "Its own record has doubts.", "ωB97M-V": -28.3, "PW6B95-D3(BJ)": -14.7, "PBE0-D3(BJ)": -18.9, "r²SCAN-D4": -30.1}, {"member": "Rh(EtCp) + HCl → RhH(EtCp)Cl (EtCp is ethylcyclopentadienyl, C7H9) (Rh(EtCp) as a triplet)", "note": "Its own record has doubts.", "ωB97M-V": -187.4, "PW6B95-D3(BJ)": -194.8, "PBE0-D3(BJ)": -202.2, "r²SCAN-D4": -245.0}, {"member": "Rh(EtCp)(CO) + HCl → RhH(EtCp)Cl(CO) (EtCp is ethylcyclopentadienyl, C7H9)", "note": "Its own record has doubts.", "ωB97M-V": -165.0, "PW6B95-D3(BJ)": -158.6, "PBE0-D3(BJ)": -166.4, "r²SCAN-D4": -183.0}, {"member": "Rh(Me-amd)(CO) + HCl → RhH(Me-amd)Cl(CO) (Me-amd is N,N'-dimethylacetamidinate, C4H9N2)", "note": "Its own record has doubts.", "ωB97M-V": -134.0, "PW6B95-D3(BJ)": -129.7, "PBE0-D3(BJ)": -139.2, "r²SCAN-D4": -160.7}, {"member": "Rh(Me-amd)(CO)2 + HCl → RhH(Me-amd)Cl(CO)2 (Me-amd is N,N'-dimethylacetamidinate, C4H9N2)", "note": "Its own record has doubts.", "ωB97M-V": -23.9, "PW6B95-D3(BJ)": -11.5, "PBE0-D3(BJ)": -16.1, "r²SCAN-D4": -32.0}, {"member": "Rh(MeCp) + HCl → RhH(MeCp)Cl (MeCp is methylcyclopentadienyl, C6H7) (Rh(MeCp) as a triplet)", "note": "Its own record has doubts.", "ωB97M-V": -184.7, "PW6B95-D3(BJ)": -192.3, "PBE0-D3(BJ)": -199.8, "r²SCAN-D4": -243.5}, {"member": "Rh(acac) + HCl → RhH(acac)Cl (acac is acetylacetonate, C5H7O2) (Rh(acac) as a triplet)", "note": "Its own record has doubts.", "ωB97M-V": -144.6, "PW6B95-D3(BJ)": -155.1, "PBE0-D3(BJ)": -159.4, "r²SCAN-D4": -206.2}, {"member": "Rh(acac)(CO) + HCl → RhH(acac)Cl(CO) (acac is acetylacetonate, C5H7O2)", "note": "Its own record has doubts.", "ωB97M-V": -116.7, "PW6B95-D3(BJ)": -111.5, "PBE0-D3(BJ)": -120.5, "r²SCAN-D4": -143.4}, {"member": "Rh(acac)(cod) + HCl → RhH(acac)(cod)Cl (acac is acetylacetonate, C5H7O2) (cod is 1,5-cyclooctadiene, C8H12)", "note": "Its own record has doubts.", "ωB97M-V": 1.0, "PW6B95-D3(BJ)": 8.5, "PBE0-D3(BJ)": 6.1, "r²SCAN-D4": -16.3}, {"member": "Rh(hfac)(CO) + HCl → RhH(hfac)Cl(CO) (hfac is hexafluoroacetylacetonate, C5HO2F6)", "note": "Its own record has doubts.", "ωB97M-V": -106.3, "PW6B95-D3(BJ)": -102.1, "PBE0-D3(BJ)": -112.2, "r²SCAN-D4": -137.3}, {"member": "Rh(hfac)(CO)2 + HCl → RhH(hfac)Cl(CO)2 (hfac is hexafluoroacetylacetonate, C5HO2F6)", "note": "Its own record has doubts.", "ωB97M-V": 20.5, "PW6B95-D3(BJ)": 31.3, "PBE0-D3(BJ)": 25.0, "r²SCAN-D4": 3.4}, {"member": "RhCl(CO) + HCl → RhHCl2(CO) (RhCl(CO) as a triplet)", "note": "Its own record has doubts.", "ωB97M-V": -75.8, "PW6B95-D3(BJ)": -85.3, "PBE0-D3(BJ)": -90.9, "r²SCAN-D4": -129.9}, {"member": "RhCl(PF3) + HCl → RhHCl2(PF3) (RhCl(PF3) as a triplet)", "note": "Its own record has doubts.", "ωB97M-V": -106.1, "PW6B95-D3(BJ)": -111.9, "PBE0-D3(BJ)": -117.1, "r²SCAN-D4": -156.0}, {"member": "RhCl(PF3)2 + HCl → RhHCl2(PF3)2", "note": "Its own record has doubts.", "ωB97M-V": -55.8, "PW6B95-D3(BJ)": -52.0, "PBE0-D3(BJ)": -60.6, "r²SCAN-D4": -79.5}, {"member": "RhCl3 + HCl → RhHCl4 (RhHCl4 as a triplet)", "note": "Its own record has doubts.", "ωB97M-V": 85.3, "PW6B95-D3(BJ)": 60.5, "PBE0-D3(BJ)": 48.8, "r²SCAN-D4": 20.0}, {"member": "RhCp + HCl → RhHCpCl (Cp is cyclopentadienyl, C5H5) (RhCp as a triplet)", "note": "Its own record has doubts.", "ωB97M-V": -170.3, "PW6B95-D3(BJ)": -178.6, "PBE0-D3(BJ)": -185.6, "r²SCAN-D4": -229.4}, {"member": "RhCp(CO) + HCl → RhHCpCl(CO) (Cp is cyclopentadienyl, C5H5)", "note": "Its own record has doubts.", "ωB97M-V": -154.8, "PW6B95-D3(BJ)": -148.5, "PBE0-D3(BJ)": -156.8, "r²SCAN-D4": -174.6}, {"member": "RhH(CO)3 + HCl → RhH2Cl(CO)3", "note": "Its own record has doubts.", "ωB97M-V": -36.7, "PW6B95-D3(BJ)": -20.1, "PBE0-D3(BJ)": -26.0, "r²SCAN-D4": -37.8}, {"member": "RhH(PF3)3 + HCl → RhH2Cl(PF3)3", "note": "Its own record has doubts.", "ωB97M-V": -62.4, "PW6B95-D3(BJ)": -49.4, "PBE0-D3(BJ)": -60.5, "r²SCAN-D4": -76.9}, {"member": "Ru(C2H5)Cp(CO) + HCl → RuH(C2H5)CpCl(CO) (Cp is cyclopentadienyl, C5H5)", "note": "Its own record has doubts.", "ωB97M-V": -36.8, "PW6B95-D3(BJ)": -33.7, "PBE0-D3(BJ)": -39.0, "r²SCAN-D4": -54.1}, {"member": "Ru(C6H6) + HCl → RuH(C6H6)Cl (C6H6 is benzene, C6H6) (Ru(C6H6) as a triplet)", "note": "Its own record has doubts.", "ωB97M-V": -218.2, "PW6B95-D3(BJ)": -220.7, "PBE0-D3(BJ)": -222.9, "r²SCAN-D4": -254.7}, {"member": "Ru(CH2CHCH2)2 + HCl → RuH(CH2CHCH2)2Cl", "note": "Its own record has doubts.", "ωB97M-V": -127.1, "PW6B95-D3(BJ)": -124.6, "PBE0-D3(BJ)": -130.9, "r²SCAN-D4": -149.9}, {"member": "Ru(CH2CHCHCH2)(CO)2 + HCl → RuH(CH2CHCHCH2)Cl(CO)2", "note": "Its own record has doubts.", "ωB97M-V": -105.4, "PW6B95-D3(BJ)": -92.3, "PBE0-D3(BJ)": -91.8, "r²SCAN-D4": -97.9}, {"member": "Ru(CH3)Cp(CO) + HCl → RuH(CH3)CpCl(CO) (Cp is cyclopentadienyl, C5H5)", "note": "Its own record has doubts.", "ωB97M-V": -92.8, "PW6B95-D3(BJ)": -89.6, "PBE0-D3(BJ)": -98.7, "r²SCAN-D4": -111.5}, {"member": "Ru(CO)3 + HCl → RuHCl(CO)3", "note": "Its own record has doubts.", "ωB97M-V": -214.7, "PW6B95-D3(BJ)": -196.6, "PBE0-D3(BJ)": -199.7, "r²SCAN-D4": -206.9}, {"member": "Ru(CO)4 + HCl → RuHCl(CO)4", "note": "Its own record has doubts.", "ωB97M-V": -149.8, "PW6B95-D3(BJ)": -121.4, "PBE0-D3(BJ)": -124.5, "r²SCAN-D4": -128.1}, {"member": "Ru(Me-amd)2(CO) + HCl → RuH(Me-amd)2Cl(CO) (Me-amd is N,N'-dimethylacetamidinate, C4H9N2)", "note": "Its own record has doubts.", "ωB97M-V": -65.6, "PW6B95-D3(BJ)": -59.2, "PBE0-D3(BJ)": -64.5, "r²SCAN-D4": -85.9}, {"member": "Ru(PF3)4 + HCl → RuHCl(PF3)4", "note": "Its own record has doubts.", "ωB97M-V": -187.6, "PW6B95-D3(BJ)": -164.8, "PBE0-D3(BJ)": -172.7, "r²SCAN-D4": -182.6}, {"member": "Ru(PhEt) + HCl → RuH(PhEt)Cl (PhEt is ethylbenzene, C8H10) (Ru(PhEt) as a triplet)", "note": "Its own record has doubts.", "ωB97M-V": -230.0, "PW6B95-D3(BJ)": -232.9, "PBE0-D3(BJ)": -233.6, "r²SCAN-D4": -263.2}, {"member": "Ru(acac)2(CO) + HCl → RuH(acac)2Cl(CO) (acac is acetylacetonate, C5H7O2)", "note": "Its own record has doubts.", "ωB97M-V": 35.0, "PW6B95-D3(BJ)": 40.3, "PBE0-D3(BJ)": 30.9, "r²SCAN-D4": 2.2}, {"member": "Ru(chd)(CO)2 + HCl → RuH(chd)Cl(CO)2 (chd is 1,3-cyclohexadiene, C6H8)", "note": "Its own record has doubts.", "ωB97M-V": -107.8, "PW6B95-D3(BJ)": -95.2, "PBE0-D3(BJ)": -94.5, "r²SCAN-D4": -99.8}, {"member": "Ru(cod)(CO)2 + HCl → RuH(cod)Cl(CO)2 (cod is 1,5-cyclooctadiene, C8H12)", "ωB97M-V": -153.5, "PW6B95-D3(BJ)": -131.1, "PBE0-D3(BJ)": -129.7, "r²SCAN-D4": -129.1}, {"member": "Ru(cymene) + HCl → RuH(cymene)Cl (cymene is p-cymene, C10H14) (Ru(cymene) as a triplet)", "note": "Its own record has doubts.", "ωB97M-V": -238.5, "PW6B95-D3(BJ)": -240.4, "PBE0-D3(BJ)": -242.5, "r²SCAN-D4": -271.7}, {"member": "Ru(dmbd)(CO)2 + HCl → RuH(dmbd)Cl(CO)2 (dmbd is 2,3-dimethylbutadiene, C6H10)", "note": "Its own record has doubts.", "ωB97M-V": -110.9, "PW6B95-D3(BJ)": -96.8, "PBE0-D3(BJ)": -96.2, "r²SCAN-D4": -102.3}, {"member": "RuCl2(CO)2 + HCl → RuHCl3(CO)2", "note": "Its own record has doubts.", "ωB97M-V": 62.4, "PW6B95-D3(BJ)": 67.3, "PBE0-D3(BJ)": 66.2, "r²SCAN-D4": 52.9}, {"member": "RuCl4 + HCl → RuHCl5 (RuHCl5 as a triplet)", "note": "Its own record has doubts.", "ωB97M-V": 212.1, "PW6B95-D3(BJ)": 187.0, "PBE0-D3(BJ)": 171.7, "r²SCAN-D4": 131.6}, {"member": "TaHCp2 + HCl → TaH2Cp2Cl (Cp is cyclopentadienyl, C5H5) (TaHCp2 as a triplet)", "note": "Its own record has doubts.", "ωB97M-V": -190.1, "PW6B95-D3(BJ)": -200.4, "PBE0-D3(BJ)": -190.0, "r²SCAN-D4": -192.2}, {"member": "W(CO)5 + HCl → WHCl(CO)5", "note": "Its own record has doubts.", "ωB97M-V": -122.9, "PW6B95-D3(BJ)": -94.5, "PBE0-D3(BJ)": -94.0, "r²SCAN-D4": -88.2}, {"member": "WCp2 + HCl → WHCp2Cl (Cp is cyclopentadienyl, C5H5) (WCp2 as a triplet)", "note": "Its own record has doubts.", "ωB97M-V": -217.5, "PW6B95-D3(BJ)": -229.4, "PBE0-D3(BJ)": -220.1, "r²SCAN-D4": -224.0}], "agreement": {"margin": 4.0, "all methods": {"on_each_member's_sign": {"agree": 85, "disagree": 4, "too_close_to_tell": 3}, "on_each_pair's_order": {"agree": 3834, "disagree": 198, "too_close_to_tell": 154}}, "PBE0-D3(BJ) against ωB97M-V": {"on_each_member's_sign": {"agree": 89, "disagree": 0, "too_close_to_tell": 3}, "on_each_pair's_order": {"agree": 3967, "disagree": 60, "too_close_to_tell": 159}, "mean_difference": 0.496, "mean_absolute_difference_as_percent_of_the_mean_size": 7.8, "mean_absolute_difference_in_changes_between_members_as_percent_of_their_mean_size": 11.3}, "r²SCAN-D4 against ωB97M-V": {"on_each_member's_sign": {"agree": 86, "disagree": 3, "too_close_to_tell": 3}, "on_each_pair's_order": {"agree": 3858, "disagree": 185, "too_close_to_tell": 143}, "mean_difference": -15.5, "mean_absolute_difference_as_percent_of_the_mean_size": 17.3, "mean_absolute_difference_in_changes_between_members_as_percent_of_their_mean_size": 22.1}, "PW6B95-D3(BJ) against ωB97M-V": {"on_each_member's_sign": {"agree": 88, "disagree": 0, "too_close_to_tell": 2}, "on_each_pair's_order": {"agree": 3822, "disagree": 43, "too_close_to_tell": 140}, "mean_difference": 4.93, "mean_absolute_difference_as_percent_of_the_mean_size": 9.3, "mean_absolute_difference_in_changes_between_members_as_percent_of_their_mean_size": 10.9}}}, {"quantity": "the enthalpy of the fastest path's highest saddle over the free reactants at 298 K, in kJ/mol", "methods_and_checks": ["Single points in def2-TZVPD in PySCF, on ωB97X-D3(BJ) structures (or in a few cases ωB97X-V's) that the learned potential OrbMol-v2 proposed, with harmonic thermal terms. Each is one reaction of free molecules in the gas, which was listed by rule, and the pair may react faster in another way. Against measurements on small molecules, ωB97M-V missed three of our five marks. Its reaction enthalpies are off by 7 kJ/mol on average (8%) in 27 cases with no transition metal, which passed, and by 20 (24%) in 14 with one, which missed. Its 16 rates of abstraction are off threefold on average, which passed. Its 12 other rates are off twentyfold, and their changes between like cases by 106%, which missed. The worst are its only two of transition metals: Ti(NMe2)4 with NH3 is ten million times too slow, for no known reason, and Fe(CO)4 with H2, which changes spin, 20,000 times too fast. Its 20 activation energies are off by 7 kJ/mol (42%), which missed. In that order CCSD(T), which lacks that Ti case, is off by 6%, 16%, elevenfold, eightfold and 21%. Four more cases have no calculated rate. Nearly all the rates are of silanes and germanes, and none is of Mo, W, Ru, Rh or Ir, nor of an exchange between centres, a silylation, an addition to an oxo or a transfer of O."], "members": [{"member": "Co(CH2CHCH2)(CO)2 + HCl → CoH(CH2CHCH2)Cl(CO)2", "note": "Its own record has doubts.", "ωB97M-V": 33.0, "PW6B95-D3(BJ)": 41.2, "PBE0-D3(BJ)": 33.2, "r²SCAN-D4": 12.8}, {"member": "Co(CO)2(NO) + HCl → CoHCl(CO)2(NO)", "note": "Its own record has doubts.", "ωB97M-V": 20.6, "PW6B95-D3(BJ)": 22.2, "PBE0-D3(BJ)": 14.5, "r²SCAN-D4": -19.6}, {"member": "Co(CO)3 + HCl → CoHCl(CO)3", "note": "Its own record has doubts.", "ωB97M-V": -5.5, "PW6B95-D3(BJ)": -4.7, "PBE0-D3(BJ)": -9.9, "r²SCAN-D4": -26.9}, {"member": "Ir(CH2CHCH2)(CO)2 + HCl → IrH(CH2CHCH2)Cl(CO)2", "note": "Its own record has doubts.", "ωB97M-V": 36.7, "PW6B95-D3(BJ)": 40.9, "PBE0-D3(BJ)": 28.3, "r²SCAN-D4": 18.2}, {"member": "Ir(CH2CHCH2)(CO)3 + HCl → IrH(CH2CHCH2)Cl(CO)3", "note": "Its own record has doubts.", "ωB97M-V": 99.5, "PW6B95-D3(BJ)": 99.4, "PBE0-D3(BJ)": 95.0, "r²SCAN-D4": 85.4}, {"member": "Ir(Me-amd)(CO)2 + HCl → IrH(Me-amd)Cl(CO)2 (Me-amd is N,N'-dimethylacetamidinate, C4H9N2)", "note": "Its own record has doubts.", "ωB97M-V": 47.9, "PW6B95-D3(BJ)": 50.3, "PBE0-D3(BJ)": 39.0, "r²SCAN-D4": 23.0}, {"member": "Ir(acac)(CO)2 + HCl → IrH(acac)Cl(CO)2 (acac is acetylacetonate, C5H7O2)", "note": "Its own record has doubts.", "ωB97M-V": 78.7, "PW6B95-D3(BJ)": 80.9, "PBE0-D3(BJ)": 69.3, "r²SCAN-D4": 53.8}, {"member": "Ir(acac)(cod) + HCl → IrH(acac)(cod)Cl (acac is acetylacetonate, C5H7O2) (cod is 1,5-cyclooctadiene, C8H12)", "note": "Its own record has doubts.", "ωB97M-V": 34.0, "PW6B95-D3(BJ)": 33.5, "PBE0-D3(BJ)": 21.9, "r²SCAN-D4": 7.9}, {"member": "Ir(hfac)(CO)2 + HCl → IrH(hfac)Cl(CO)2 (hfac is hexafluoroacetylacetonate, C5HO2F6)", "note": "Its own record has doubts.", "ωB97M-V": 79.3, "PW6B95-D3(BJ)": 82.8, "PBE0-D3(BJ)": 71.1, "r²SCAN-D4": 56.8}, {"member": "IrCl(CO)2 + HCl → IrHCl2(CO)2", "note": "Its own record has doubts.", "ωB97M-V": -27.4, "PW6B95-D3(BJ)": -25.5, "PBE0-D3(BJ)": -32.8, "r²SCAN-D4": -39.1}, {"member": "IrCl(CO)3 + HCl → IrHCl2(CO)3", "note": "Its own record has doubts.", "ωB97M-V": 84.9, "PW6B95-D3(BJ)": 88.2, "PBE0-D3(BJ)": 74.8, "r²SCAN-D4": 63.0}, {"member": "IrCl3 + HCl → IrHCl4 (IrCl3 as a triplet) (IrHCl4 as a triplet)", "note": "Its own record has doubts.", "ωB97M-V": 14.5, "PW6B95-D3(BJ)": -4.3, "PBE0-D3(BJ)": -15.7, "r²SCAN-D4": -40.3}, {"member": "IrH(CO)3 + HCl → IrH2Cl(CO)3", "note": "Its own record has doubts.", "ωB97M-V": 36.4, "PW6B95-D3(BJ)": 44.3, "PBE0-D3(BJ)": 30.4, "r²SCAN-D4": 21.9}, {"member": "IrH(PF3)3 + HCl → IrH2Cl(PF3)3", "note": "Its own record has doubts.", "ωB97M-V": -2.4, "PW6B95-D3(BJ)": 5.7, "PBE0-D3(BJ)": -9.3, "r²SCAN-D4": -15.3}, {"member": "Mo(C6H6)(CO)2 + HCl → MoH(C6H6)Cl(CO)2 (C6H6 is benzene, C6H6)", "note": "Its own record has doubts.", "ωB97M-V": -56.7, "PW6B95-D3(BJ)": -59.2, "PBE0-D3(BJ)": -67.0, "r²SCAN-D4": -74.6}, {"member": "Mo(CH2CHCH2)Cp(CO) + HCl → MoH(CH2CHCH2)CpCl(CO) (Cp is cyclopentadienyl, C5H5)", "note": "Its own record has doubts.", "ωB97M-V": -44.7, "PW6B95-D3(BJ)": -48.5, "PBE0-D3(BJ)": -49.5, "r²SCAN-D4": -52.2}, {"member": "Mo(CO)5 + HCl → MoHCl(CO)5", "note": "Its own record has doubts.", "ωB97M-V": -11.8, "PW6B95-D3(BJ)": -3.0, "PBE0-D3(BJ)": -7.7, "r²SCAN-D4": -12.5}, {"member": "Mo(EtCp)2 + HCl → MoH(EtCp)2Cl (EtCp is ethylcyclopentadienyl, C7H9) (Mo(EtCp)2 as a triplet)", "note": "Its own record has doubts.", "ωB97M-V": 6.0, "PW6B95-D3(BJ)": -5.7, "PBE0-D3(BJ)": -9.5, "r²SCAN-D4": -24.7}, {"member": "MoCp(CO)(NO) + HCl → MoHCpCl(CO)(NO) (Cp is cyclopentadienyl, C5H5)", "note": "Its own record has doubts.", "ωB97M-V": -62.1, "PW6B95-D3(BJ)": -62.8, "PBE0-D3(BJ)": -67.6, "r²SCAN-D4": -70.7}, {"member": "Ni(PF3)3 + HCl → NiHCl(PF3)3", "note": "Its own record has doubts.", "ωB97M-V": 9.7, "PW6B95-D3(BJ)": 14.4, "PBE0-D3(BJ)": 1.1, "r²SCAN-D4": -23.4}, {"member": "Pt(CH2CHCH2)2 + HCl → PtH(CH2CHCH2)2Cl", "note": "Its own record has doubts.", "ωB97M-V": 90.7, "PBE0-D3(BJ)": 79.6, "r²SCAN-D4": 63.8}, {"member": "Pt(CH3)2(CO) + HCl → PtH(CH3)2Cl(CO)", "note": "Its own record has doubts.", "ωB97M-V": -2.2, "PW6B95-D3(BJ)": 0.1, "PBE0-D3(BJ)": -9.4, "r²SCAN-D4": -21.2}, {"member": "Pt(CH3)2(CO)2 + HCl → PtH(CH3)2Cl(CO)2", "note": "Its own record has doubts.", "ωB97M-V": 168.1, "PW6B95-D3(BJ)": 167.2, "PBE0-D3(BJ)": 155.3, "r²SCAN-D4": 139.0}, {"member": "Pt(CH3)2(cod) + HCl → PtH(CH3)2(cod)Cl (cod is 1,5-cyclooctadiene, C8H12)", "note": "Its own record has doubts.", "ωB97M-V": 100.9, "PW6B95-D3(BJ)": 96.4, "PBE0-D3(BJ)": 92.9, "r²SCAN-D4": 82.1}, {"member": "Pt(PF3)3 + HCl → PtHCl(PF3)3", "note": "Its own record has doubts.", "ωB97M-V": 52.5, "PW6B95-D3(BJ)": 56.2, "PBE0-D3(BJ)": 42.1, "r²SCAN-D4": 29.9}, {"member": "Pt(acac)2 + HCl → PtH(acac)2Cl (acac is acetylacetonate, C5H7O2)", "note": "Its own record has doubts.", "ωB97M-V": 281.8, "PBE0-D3(BJ)": 265.9, "r²SCAN-D4": 238.6}, {"member": "PtCl2(CO) + HCl → PtHCl3(CO)", "note": "Its own record has doubts.", "ωB97M-V": 15.1, "PW6B95-D3(BJ)": 14.1, "PBE0-D3(BJ)": 6.7, "r²SCAN-D4": -6.6}, {"member": "PtCl2(CO)2 + HCl → PtHCl3(CO)2", "note": "Its own record has doubts.", "ωB97M-V": 200.7, "PW6B95-D3(BJ)": 204.0, "PBE0-D3(BJ)": 197.3, "r²SCAN-D4": 190.8}, {"member": "Rh(C2H4)2(acac) + HCl → RhH(C2H4)2(acac)Cl (acac is acetylacetonate, C5H7O2)", "note": "Its own record has doubts.", "ωB97M-V": 62.9, "PW6B95-D3(BJ)": 64.0, "PBE0-D3(BJ)": 53.8, "r²SCAN-D4": 30.6}, {"member": "Rh(CH2CHCH2)(CO)2 + HCl → RhH(CH2CHCH2)Cl(CO)2", "note": "Its own record has doubts.", "ωB97M-V": 55.6, "PW6B95-D3(BJ)": 59.5, "PBE0-D3(BJ)": 49.6, "r²SCAN-D4": 32.5}, {"member": "Rh(Me-amd)(CO)2 + HCl → RhH(Me-amd)Cl(CO)2 (Me-amd is N,N'-dimethylacetamidinate, C4H9N2)", "note": "Its own record has doubts.", "ωB97M-V": 67.6, "PW6B95-D3(BJ)": 69.7, "PBE0-D3(BJ)": 59.9, "r²SCAN-D4": 38.8}, {"member": "Rh(acac)(cod) + HCl → RhH(acac)(cod)Cl (acac is acetylacetonate, C5H7O2) (cod is 1,5-cyclooctadiene, C8H12)", "note": "Its own record has doubts.", "ωB97M-V": 58.5, "PW6B95-D3(BJ)": 59.3, "PBE0-D3(BJ)": 48.9, "r²SCAN-D4": 27.3}, {"member": "Rh(hfac)(CO) + HCl → RhH(hfac)Cl(CO) (hfac is hexafluoroacetylacetonate, C5HO2F6)", "note": "Its own record has doubts.", "ωB97M-V": -67.8, "PW6B95-D3(BJ)": -69.5, "PBE0-D3(BJ)": -75.5, "r²SCAN-D4": -88.9}, {"member": "Rh(hfac)(CO)2 + HCl → RhH(hfac)Cl(CO)2 (hfac is hexafluoroacetylacetonate, C5HO2F6)", "note": "Its own record has doubts.", "ωB97M-V": 92.4, "PW6B95-D3(BJ)": 95.7, "PBE0-D3(BJ)": 85.7, "r²SCAN-D4": 65.6}, {"member": "RhCl(CO) + HCl → RhHCl2(CO) (RhCl(CO) as a triplet)", "note": "Its own record has doubts.", "ωB97M-V": -27.3, "PW6B95-D3(BJ)": -38.8, "PBE0-D3(BJ)": -39.2, "r²SCAN-D4": -60.9}, {"member": "RhCl(PF3)2 + HCl → RhHCl2(PF3)2", "note": "Its own record has doubts.", "ωB97M-V": -9.9, "PW6B95-D3(BJ)": -12.6, "PBE0-D3(BJ)": -21.8, "r²SCAN-D4": -39.1}, {"member": "RhH(CO)3 + HCl → RhH2Cl(CO)3", "note": "Its own record has doubts.", "ωB97M-V": 46.2, "PW6B95-D3(BJ)": 53.6, "PBE0-D3(BJ)": 43.1, "r²SCAN-D4": 27.4}, {"member": "RhH(PF3)3 + HCl → RhH2Cl(PF3)3", "note": "Its own record has doubts.", "ωB97M-V": 19.3, "PW6B95-D3(BJ)": 24.2, "PBE0-D3(BJ)": 10.5, "r²SCAN-D4": -4.3}, {"member": "Ru(C2H5)Cp(CO) + HCl → RuH(C2H5)CpCl(CO) (Cp is cyclopentadienyl, C5H5)", "note": "Its own record has doubts.", "ωB97M-V": 27.8, "PW6B95-D3(BJ)": 30.2, "PBE0-D3(BJ)": 29.6, "r²SCAN-D4": 25.5}, {"member": "Ru(CH2CHCHCH2)(CO)2 + HCl → RuH(CH2CHCHCH2)Cl(CO)2", "note": "Its own record has doubts.", "ωB97M-V": -23.9, "PW6B95-D3(BJ)": -16.2, "PBE0-D3(BJ)": -24.2, "r²SCAN-D4": -29.4}, {"member": "Ru(CO)4 + HCl → RuHCl(CO)4", "note": "Its own record has doubts.", "ωB97M-V": -20.9, "PW6B95-D3(BJ)": -7.5, "PBE0-D3(BJ)": -16.9, "r²SCAN-D4": -25.7}, {"member": "Ru(Me-amd)2(CO) + HCl → RuH(Me-amd)2Cl(CO) (Me-amd is N,N'-dimethylacetamidinate, C4H9N2)", "note": "Its own record has doubts.", "ωB97M-V": -22.2, "PW6B95-D3(BJ)": -15.8, "PBE0-D3(BJ)": -16.5, "r²SCAN-D4": -21.9}, {"member": "Ru(PF3)4 + HCl → RuHCl(PF3)4", "note": "Its own record has doubts.", "ωB97M-V": -49.8, "PW6B95-D3(BJ)": -37.3, "PBE0-D3(BJ)": -47.5, "r²SCAN-D4": -58.4}, {"member": "Ru(acac)2(CO) + HCl → RuH(acac)2Cl(CO) (acac is acetylacetonate, C5H7O2)", "note": "Its own record has doubts.", "ωB97M-V": 52.2, "PW6B95-D3(BJ)": 54.8, "PBE0-D3(BJ)": 45.8, "r²SCAN-D4": 17.7}, {"member": "Ru(chd)(CO)2 + HCl → RuH(chd)Cl(CO)2 (chd is 1,3-cyclohexadiene, C6H8)", "note": "Its own record has doubts.", "ωB97M-V": -25.0, "PW6B95-D3(BJ)": -16.6, "PBE0-D3(BJ)": -25.6, "r²SCAN-D4": -28.8}, {"member": "Ru(dmbd)(CO)2 + HCl → RuH(dmbd)Cl(CO)2 (dmbd is 2,3-dimethylbutadiene, C6H10)", "note": "Its own record has doubts.", "ωB97M-V": -31.3, "PW6B95-D3(BJ)": -23.5, "PBE0-D3(BJ)": -31.5, "r²SCAN-D4": -37.0}, {"member": "RuCl2(CO)2 + HCl → RuHCl3(CO)2", "note": "Its own record has doubts.", "ωB97M-V": 66.2, "PW6B95-D3(BJ)": 69.7, "PBE0-D3(BJ)": 66.4, "r²SCAN-D4": 55.3}, {"member": "W(CO)5 + HCl → WHCl(CO)5", "note": "Its own record has doubts.", "ωB97M-V": -29.8, "PW6B95-D3(BJ)": -22.1, "PBE0-D3(BJ)": -27.0, "r²SCAN-D4": -29.3}, {"member": "WCp2 + HCl → WHCp2Cl (Cp is cyclopentadienyl, C5H5) (WCp2 as a triplet)", "note": "Its own record has doubts.", "ωB97M-V": -12.0, "PW6B95-D3(BJ)": -21.0, "PBE0-D3(BJ)": -27.4, "r²SCAN-D4": -38.6}], "agreement": {"margin": 4.0, "all methods": {"on_each_member's_sign": {"agree": 40, "disagree": 7, "too_close_to_tell": 2}, "on_each_pair's_order": {"agree": 1041, "disagree": 42, "too_close_to_tell": 93}}, "PBE0-D3(BJ) against ωB97M-V": {"on_each_member's_sign": {"agree": 44, "disagree": 2, "too_close_to_tell": 3}, "on_each_pair's_order": {"agree": 1097, "disagree": 11, "too_close_to_tell": 68}, "mean_difference": -6.67, "mean_absolute_difference_as_percent_of_the_mean_size": 14.3, "mean_absolute_difference_in_changes_between_members_as_percent_of_their_mean_size": 9.5}, "r²SCAN-D4 against ωB97M-V": {"on_each_member's_sign": {"agree": 41, "disagree": 6, "too_close_to_tell": 2}, "on_each_pair's_order": {"agree": 1048, "disagree": 39, "too_close_to_tell": 89}, "mean_difference": -20.2, "mean_absolute_difference_as_percent_of_the_mean_size": 38.5, "mean_absolute_difference_in_changes_between_members_as_percent_of_their_mean_size": 18.9}, "PW6B95-D3(BJ) against ωB97M-V": {"on_each_member's_sign": {"agree": 42, "disagree": 2, "too_close_to_tell": 3}, "on_each_pair's_order": {"agree": 1007, "disagree": 11, "too_close_to_tell": 63}, "mean_difference": 1.99, "mean_absolute_difference_as_percent_of_the_mean_size": 10.6, "mean_absolute_difference_in_changes_between_members_as_percent_of_their_mean_size": 10.3}}}]}